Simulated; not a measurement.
{"series": "Wet etching by H₂PO₄⁻, with 3 further water molecules: SiF₃ bound to SiH₃ through a bridge", "what_changes": "the bridge", "about": "These values are gathered from the members' own records, and the series may have further members that aren't given here. A pair of members is compared in the methods that have both. The methods disagree on it if two put it in opposite orders, each by more than any stated margin, and it's otherwise too close to tell if one is within that margin. Signs are counted likewise. A percentage is null where the mean size is within the margin. Agreement between methods doesn't show that they're right.", "quantities": [{"quantity": "the free-energy barrier at 25 °C, in kJ/mol, as the largest rise from the separate reactants, their complex or an intermediate", "methods_and_checks": ["Each cluster is a free molecule, whose name gives the bond that breaks after a dash, or as atoms 1 and 2 of its SMILES, and one step's rate isn't a film's etch rate. The functionals' values are def2-TZVPD single points by PySCF 2.15.1, in SMD water unless another continuum is named, on B3LYP-D4's structures, which a learned potential proposed, and with B3LYP-D4's vibrations. Any CCSD(T) is Psi4 1.11's DLPNO, with MP2's correction to the basis limit and ωB97M-V's solvation. The separate reactants are the cluster alone, and the etchant with its waters, each at 1 mol/L but for water, which is pure. Every method's barrier is along the path whose top is the lowest found by ωB97M-V, though it may start from a minimum beside that path, and every method's highest free energy is on that same path, which needn't be the lowest by the other methods. These calculations missed their check against measurements. ωB97M-V's barriers are 13 kJ/mol (17%) off on average for molecules in water, and order 49 of 53 clearly different pairs rightly, but its differences are about as far off as the measured ones are large. Against films' etch rates it's 27 kJ/mol (30%) off for Si, Ge and their compounds, and 44 (54%) too low for metals' oxides. It orders only 24 of 35 clear pairs of films rightly, and wrongly makes nitride faster than silica in dilute HF, and Ge slower than Si in H₂O₂."], "members": [{"member": "SiF₃–OSiH₃", "note": "Associative.", "ωB97M-V": 28.5, "PBE0-D3(BJ)": 30.0, "r²SCAN-D4": 29.8, "LC-ωPBE-D3(BJ)": 30.7, "ωB97M-V in C-PCM": 28.5}, {"member": "SiF₃–NHSiH₃", "note": "Associative.", "ωB97M-V": 39.2, "PBE0-D3(BJ)": 37.8, "r²SCAN-D4": 34.7, "LC-ωPBE-D3(BJ)": 41.4, "ωB97M-V in C-PCM": 48.7}, {"member": "SiF₃–N(SiH₃)₂", "note": "Associative. Its record lists a doubt.", "ωB97M-V": 34.1, "PBE0-D3(BJ)": 40.5, "r²SCAN-D4": 35.8, "LC-ωPBE-D3(BJ)": 35.3}]}, {"quantity": "the path's highest free energy above the separate reactants at 25 °C, in kJ/mol", "methods_and_checks": ["Each cluster is a free molecule, whose name gives the bond that breaks after a dash, or as atoms 1 and 2 of its SMILES, and one step's rate isn't a film's etch rate. The functionals' values are def2-TZVPD single points by PySCF 2.15.1, in SMD water unless another continuum is named, on B3LYP-D4's structures, which a learned potential proposed, and with B3LYP-D4's vibrations. Any CCSD(T) is Psi4 1.11's DLPNO, with MP2's correction to the basis limit and ωB97M-V's solvation. The separate reactants are the cluster alone, and the etchant with its waters, each at 1 mol/L but for water, which is pure. Every method's barrier is along the path whose top is the lowest found by ωB97M-V, though it may start from a minimum beside that path, and every method's highest free energy is on that same path, which needn't be the lowest by the other methods. These calculations missed their check against measurements. ωB97M-V's barriers are 13 kJ/mol (17%) off on average for molecules in water, and order 49 of 53 clearly different pairs rightly, but its differences are about as far off as the measured ones are large. Against films' etch rates it's 27 kJ/mol (30%) off for Si, Ge and their compounds, and 44 (54%) too low for metals' oxides. It orders only 24 of 35 clear pairs of films rightly, and wrongly makes nitride faster than silica in dilute HF, and Ge slower than Si in H₂O₂."], "members": [{"member": "SiF₃–OSiH₃", "ωB97M-V": 23.3, "PBE0-D3(BJ)": 25.8, "r²SCAN-D4": 21.6, "LC-ωPBE-D3(BJ)": 24.6, "ωB97M-V in C-PCM": 27.4}, {"member": "SiF₃–NHSiH₃", "ωB97M-V": 22.8, "PBE0-D3(BJ)": 22.0, "r²SCAN-D4": 20.7, "LC-ωPBE-D3(BJ)": 22.8, "ωB97M-V in C-PCM": 26.5}, {"member": "SiF₃–N(SiH₃)₂", "ωB97M-V": 34.1, "PBE0-D3(BJ)": 40.5, "r²SCAN-D4": 34.7, "LC-ωPBE-D3(BJ)": 35.3}]}]}